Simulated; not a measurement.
{"subject": "Segregation of Si to the Σ3 (112)[1-10] symmetric tilt boundary of Mo (bcc)", "series": ["Guests at the Σ3 (112)[1-10] symmetric tilt boundary of Mo (bcc), in which the guest changes", "Si at the grain boundaries of Mo (bcc), in which the boundary changes", "Si at the Σ3 (112)[1-10] symmetric tilt boundary of bcc metals, in which the host changes"], "method": "Plane-wave PAW r²SCAN, at a cutoff of 450 eV, with no spin–orbit coupling, zero-point energy or entropy. The periodic cell has 120 sites and one guest for every 0.73 nm² of the boundary, 8.9 Å from its images. Its size is fixed, and its second boundary, whose atoms are held, is 12.9 Å away. The learned potential PET-MAD proposed forms at the boundary from 42 starts. r²SCAN relaxed 4 of those forms, mostly the likeliest to be lowest. The perfect crystal, in a cell of 128 sites, was searched likewise. The starts had the guest both on sites and in holes, and an atom that it replaces goes to the perfect crystal. A guest beside a vacancy wasn't tried, and a large one may lie lower there. Relaxations ran to 0.015 eV/Å, looser than the program's default, on 6 k-points with a Gaussian smearing of 0.25 eV. Each energy is a single point on 30 k-points, at a smearing of 0.15 eV, with a search for lower electronic states, extrapolated to no smearing. In those the program solves a few k-points and interpolates to the rest, which isn't its default, and the search's trials take a coarser mesh. The other cells' meshes are about as dense. The other methods are such single points on r²SCAN's lowest structures, scaled to their own volume of Mo: PBEsol (300 eV, lengths × 0.9932) and RPBE (300 eV, lengths × 1.008). Neighbours are an element's atoms up to 1.25 times as far as its nearest. A segregation energy is a form's energy less that of the guest's lowest form in the perfect crystal, so a negative one means that the boundary binds it. Whether the guest would dissolve or precipitate isn't tested.", "known_errors": "In our tests on 14 cases in metals, twice the area moved the lowest segregation energy by 0.04 eV on average (6% of the mean size, and at most 0.20 eV), and the change in the work of separation by 0.05 eV on average (5% of the mean size, and at most 0.39 eV). Harder searches on other potentials found a form over 0.05 eV lower, in the bulk or at the boundary, in none of 40 random cases, and on the faces in 1 of 40.", "lab_check": "This sort missed its lab check, of segregation energies in metals. Differences between guests' enthalpies in one metal were off by 0.43 eV, or 139% of their measured size. The median of three of our higher-energy boundaries stood for a polycrystal. Ours is the lowest site's energy at 0 K, while a measurement is made hot, and averages over many sites.", "clean_boundary": {"method": "r²SCAN", "crystal": "bcc", "sigma": 3, "disorientation_deg": 60.0, "energy_J_m2": 0.627, "excess_volume_A": 0.07, "work_of_separation_J_m2": 5.64, "roomiest_hole_radius_A": 1.95, "roomiest_hole_radius_in_the_bulk_A": 1.76, "repeat_in_coincidence_cells": 1, "found_by": "A search of 3,682 trials on interatomic potentials, ranked by the learned PET-MAD, varied the grains' slide, the boundary's number of atoms and its repeat, at the crystal's composition. r²SCAN relaxed the lowest candidates, and this is the lowest of those that ended soundly, or the simplest that ties with it."}, "in_the_perfect_crystal": [{"form": "in place of Mo", "r²SCAN": {"site_without_the_guest": {"neighbours": "14 Mo at a mean 2.91 Å", "Voronoi_volume_A3": 15.6}, "guest_to_neighbours_A": {"Mo": [2.74, 2.74, 2.74, 2.74, 2.74, 2.74, 2.74, 2.74, 3.11, 3.11, 3.11, 3.11, 3.11, 3.11]}, "guest_Voronoi_volume_A3": 15.6, "largest_move_of_the_host_A": 0.04, "guest_Bader_charge_e": -0.56}}], "at_the_boundary": [{"form": "in place of Mo, 1.4 Å from the plane", "such_places_per_nm2": 16.45, "r²SCAN": {"site_without_the_guest": {"neighbours": "13 Mo at a mean 2.89 Å", "Voronoi_volume_A3": 15.9}, "guest_to_neighbours_A": {"Mo": [2.65, 2.68, 2.68, 2.68, 2.72, 2.74, 2.79, 2.8, 3.01, 3.09, 3.09, 3.16, 3.17]}, "guest_Voronoi_volume_A3": 15.6, "largest_move_of_the_host_A": 0.1, "guest_Bader_charge_e": -0.58, "segregation_energy_eV": -0.19}}, {"form": "in place of Mo, on the plane (the roomiest site)", "such_places_per_nm2": 8.22, "r²SCAN": {"site_without_the_guest": {"neighbours": "14 Mo at a mean 2.94 Å", "Voronoi_volume_A3": 16.2}, "guest_to_neighbours_A": {"Mo": [2.72, 2.72, 2.73, 2.73, 2.76, 2.76, 2.77, 2.77, 3.12, 3.12, 3.13, 3.13, 3.2, 3.2]}, "guest_Voronoi_volume_A3": 15.9, "largest_move_of_the_host_A": 0.05, "guest_Bader_charge_e": -0.57, "segregation_energy_eV": -0.02}}, {"form": "in place of Mo, 2.6 Å from the plane (the tightest site)", "such_places_per_nm2": 16.45, "r²SCAN": {"site_without_the_guest": {"neighbours": "14 Mo at a mean 2.91 Å", "Voronoi_volume_A3": 15.6}, "guest_to_neighbours_A": {"Mo": [2.72, 2.72, 2.73, 2.74, 2.74, 2.75, 2.75, 2.75, 3.09, 3.1, 3.1, 3.1, 3.11, 3.16]}, "guest_Voronoi_volume_A3": 15.6, "largest_move_of_the_host_A": 0.06, "guest_Bader_charge_e": -0.57, "segregation_energy_eV": 0.08}}], "lowest_form": {"segregation_energy_eV": {"r²SCAN": -0.19, "PBEsol": -0.15, "RPBE": -0.18}, "agreement": "The methods agree on the sign. In r²SCAN, PBEsol and RPBE the boundary binds the guest. They span 0.04 eV, or 21% of the largest."}, "cohesion": {"method": "The cell is parted at the weakest cut that was found for the clean boundary (others may be as weak) by 13 Å of vacuum, with a dipole correction, and relaxed. The change in the work of separation is the guest's energy on the faces less that in its lowest form at the boundary (Rice and Wang's measure), so a positive one strengthens it and a negative one embrittles it. This is ideal brittle parting, with no plasticity, and it matters only as far as the guest gathers there. r²SCAN relaxed 3 of the potential's forms on the faces.", "lab_check": "This sort passed its lab check, of the sign of a guest's effect on cohesion in metals. Most of those measurements are loose, and the size of the change is unchecked.", "with_the_guest_in_its_lowest_form_on_or_just_under_either_face": {"form": "in place of Mo, in the outermost plane of a face", "r²SCAN": {"site_without_the_guest": {"neighbours": "8 Mo at a mean 2.80 Å"}, "guest_to_neighbours_A": {"Mo": [2.56, 2.65, 2.65, 2.69, 2.72, 2.97, 2.97, 2.98]}, "largest_move_of_the_host_A": 0.11, "guest_Bader_charge_e": -0.62, "change_in_work_function_eV": 0.04, "segregation_energy_eV": -1.44}, "change_in_work_of_separation_eV_per_guest": {"r²SCAN": -1.25, "PBEsol": -1.16, "RPBE": -1.13}, "at_this_coverage": {"r²SCAN": {"J_m2": -0.27, "percent_of_the_clean_work": -4.9}}, "agreement": "The methods agree on the sign. In r²SCAN, PBEsol and RPBE it lowers the work of separation of the boundary. They span 0.12 eV, or 10% of the largest."}, "with_the_guest_left_where_that_cut_finds_it": {"form": "in place of Mo, in the outermost plane of a face", "r²SCAN": {"site_without_the_guest": {"neighbours": "8 Mo at a mean 2.80 Å"}, "guest_to_neighbours_A": {"Mo": [2.56, 2.65, 2.65, 2.69, 2.72, 2.97, 2.97, 2.98]}, "largest_move_of_the_host_A": 0.11, "guest_Bader_charge_e": -0.62, "change_in_work_function_eV": 0.06, "segregation_energy_eV": -1.41}, "change_in_work_of_separation_eV_per_guest": {"r²SCAN": -1.22, "PBEsol": -1.13, "RPBE": -1.11}, "at_this_coverage": {"r²SCAN": {"J_m2": -0.27, "percent_of_the_clean_work": -4.8}}, "agreement": "The methods agree on the sign. In r²SCAN, PBEsol and RPBE it lowers the work of this parting, which isn't the easiest. They span 0.11 eV, or 9% of the largest."}}, "structure": {"about": "The lowest form at the boundary, relaxed in r²SCAN, in Å, from the guest outwards. The boundary is normal to z.", "cell": [[8.912, 0.0, 0.0], [4.456, 8.186, 0.0], [0.0, 0.0, 25.87]], "atoms": "Si 0.00 0.00 0.00; Mo 0.00 -0.93 -2.48; Mo 0.00 -0.05 2.68; Mo -2.24 0.89 -1.18; Mo 2.24 0.89 -1.19; Mo 0.00 2.72 0.08; Mo 0.00 -2.74 0.07; Mo 2.21 -0.96 1.42; Mo -2.22 -0.96 1.42; Mo 0.00 1.78 -2.42; Mo 2.20 -1.83 -1.16; Mo -2.20 -1.83 -1.16; Mo 2.22 1.76 1.41; Mo -2.22 1.76 1.41; Mo 0.00 2.71 2.79; Mo 0.00 -2.79 2.80; Mo -2.23 -0.01 -3.75; Mo 2.24 -0.01 -3.75; Mo 2.23 3.62 -1.18; Mo -2.23 3.62 -1.18; Mo 0.00 -3.66 -2.47; Mo -4.46 -0.02 0.06; Mo 2.23 -3.69 1.44; Mo -2.23 -3.69 1.44; Mo 2.22 0.86 4.03; Mo -2.22 0.86 4.03; Mo 2.22 -1.87 4.02; Mo -2.23 -1.87 4.02; Mo 0.00 0.89 -5.04; Mo -2.22 2.71 -3.75; Mo 2.22 2.72 -3.75; Mo -2.23 -2.75 -3.74; Mo 2.23 -2.75 -3.75; Mo -4.45 -0.93 -2.46; Mo 4.45 2.74 0.07; Mo -4.46 -2.74 0.07; Mo -4.46 -0.06 2.76; Mo 0.00 -1.84 -5.04; Mo 0.00 -0.95 5.29; Mo 4.46 1.81 -2.47; Mo 0.00 1.77 5.29; Mo 2.22 3.59 4.03; Mo -2.23 3.59 4.03; Mo 4.45 2.66 2.77; Mo -4.46 -2.75 2.77; Mo 0.00 3.61 -5.02; Mo -4.46 -3.63 -2.45; Mo 0.00 -3.68 5.32; Mo -2.23 -0.94 -6.33; Mo 2.23 -0.94 -6.33; Mo 4.46 0.89 -5.03; Mo -2.22 1.79 -6.33; Mo 2.23 1.79 -6.33; Mo 2.23 -0.04 6.59; Mo -2.23 -0.04 6.59; Mo -4.45 -1.84 -5.04; Mo -4.46 -0.94 5.31; Mo 4.45 1.78 5.30; Mo -2.22 2.69 6.59; Mo 2.22 2.69 6.59; Mo 2.22 -2.76 6.59; Mo -2.23 -2.76 6.59; Mo 0.00 -0.03 -7.60; Mo 4.46 3.62 -5.03; Mo 2.23 -3.66 -6.32; Mo -2.23 -3.66 -6.32; Mo -4.46 -3.67 5.32; Mo 0.00 0.87 7.88; Mo 0.00 2.70 -7.61; Mo 0.00 -2.77 -7.61; Mo 0.00 -1.86 7.88; Mo 0.00 3.60 7.88; Mo -4.45 -0.03 -7.61; Mo 4.46 0.87 7.88; Mo -2.22 0.89 -8.90; Mo 2.23 0.89 -8.90; Mo 4.46 2.69 -7.61; Mo -4.45 -2.77 -7.61; Mo -4.46 -1.86 7.89; Mo -2.22 -1.84 -8.90; Mo 2.23 -1.84 -8.90; Mo 2.23 -0.95 9.18; Mo -2.23 -0.95 9.18; Mo 2.23 1.78 9.18; Mo -2.23 1.78 9.18; Mo 4.46 3.60 7.88; Mo -2.22 3.62 -8.90; Mo 2.23 3.62 -8.90; Mo 2.23 -3.68 9.18; Mo -2.23 -3.68 9.18; Mo 0.00 -0.94 -10.15; Mo 0.00 1.78 -10.15; Mo 0.00 -0.04 10.46; Mo 0.00 2.68 10.46; Mo 0.00 -3.67 -10.15; Mo 0.00 -2.77 10.46; Mo -4.45 -0.94 -10.15; Mo 4.46 1.78 -10.15; Mo -4.45 -0.04 10.46; Mo -4.45 -3.67 -10.15; Mo 4.46 2.69 10.46; Mo -4.46 -2.77 10.46; Mo -2.22 -0.02 -11.51; Mo 2.23 -0.02 -11.51; Mo -2.23 0.88 11.74; Mo 2.23 0.88 11.74; Mo -2.22 2.71 -11.51; Mo 2.23 2.71 -11.51; Mo -2.22 -2.75 -11.51; Mo 2.23 -2.75 -11.51; Mo -2.23 -1.85 11.74; Mo 2.23 -1.85 11.74; Mo -2.23 3.61 11.74; Mo 2.23 3.61 11.74; Mo 0.00 -0.94 -12.87; Mo 0.00 1.78 -12.87; Mo 0.00 -3.67 -12.87; Mo -4.45 -0.94 -12.87; Mo 4.46 1.78 -12.87; Mo -4.45 -3.67 -12.87"}, "run_times": ["relaxations with the learned potential PET-MAD, which propose the guest's sites, 3 runs (120 to 128 atoms): 60 to 201 s each on 16 vCPUs (AMD EPYC, Intel Xeon).", "r²SCAN relaxation, 11 runs (120 to 129 atoms): 150 to 664 s each on 8 vCPUs (AMD EPYC, Intel Xeon).", "r²SCAN single point, with a search for lower electronic states, in the DFT code, 5 runs (120 to 128 atoms): 340 to 993 s each on 16 vCPUs (AMD EPYC).", "r²SCAN single point, with a search for lower electronic states, in the DFT code, 4 runs (120 to 128 atoms): 38 to 76 s each on one H200.", "PBEsol stresses of the perfect crystal, for its lattice, in the DFT code (1 atoms): 5 s on 16 vCPUs (AMD EPYC).", "PBEsol single point, with a search for lower electronic states, in the DFT code, 4 runs (120 to 128 atoms): 22 to 33 s each on one H200.", "PBEsol single point, with a search for lower electronic states, in the DFT code, 2 runs (120 to 128 atoms): 144 to 208 s each on 16 vCPUs (AMD EPYC).", "RPBE stresses of the perfect crystal, for its lattice, in the DFT code (1 atoms): 4 s on 16 vCPUs (AMD EPYC).", "RPBE single point, with a search for lower electronic states, in the DFT code, 4 runs (120 to 128 atoms): 19 to 29 s each on one H200.", "RPBE single point, with a search for lower electronic states, in the DFT code, 2 runs (120 to 128 atoms): 100 to 302 s each on 16 vCPUs (AMD EPYC).", "RPBE single point, with a search for lower electronic states, in the DFT code (120 atoms): 24 s on one H100.", "r²SCAN relaxation, in which at least one calculation stopped for want of memory, 5 runs: 344 to 802 s each on 8 vCPUs (AMD EPYC).", "r²SCAN relaxation (120 atoms): 177 s on 16 vCPUs (AMD EPYC).", "r²SCAN relaxation, 4 runs (120 to 121 atoms): 13 to 22 s each on one H200.", "PBEsol single point, with a search for lower electronic states, in the DFT code (120 atoms): 29 s on one H100."]}